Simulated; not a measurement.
{"reaction": "BCl3 + SiH2I2 → BCl2I + SiH2ClI", "what": "Exchange of ligands in the gas: Cl on B changes places with I on the Si of SiH2I2.", "about": "One reaction of two uncharged molecules in the gas. The first is a precursor for atomic layer or chemical vapour deposition, a fragment of one or the product of its earlier exchanges, and the other a co-reactant, etchant, by-product or radical that it may meet. Such reactions run where doses overlap, and are only analogues of those on a surface. The reaction was listed by rule, so the same pair may react faster in another way, and its molecules may never have been made. Each is taken as a monomer, though some, such as BH3 and many of Al's, dimerise. Formulas show which atoms are joined, and no multiple bonds.", "method": {"program": "PySCF 2.15.1, in Gaussian basis sets with density fitting. Elements beyond Kr have scalar-relativistic core potentials, and lighter ones no relativity.", "search": "The learned potential OrbMol-v2 searched each molecule's shapes, conformers and spins. It sought the path from random guesses with the bonds half made, and by drawing the free molecules together, and followed each saddle down on both sides. Isomers of one complex are taken to interconvert freely.", "structures": "The lowest few forms of each molecule and the lowest path's saddles were relaxed in ωB97X-D3(BJ), in def2-TZVP with def2-SVP on C and H. So were that path's intermediates, and the reactants' complex and the deepest one where the potential binds them by over 34 kJ/mol, in one whole spin. That functional also gave the harmonic vibrations (by finite differences), the dipoles, the Mayer bond orders and the Hirshfeld charges, whose free atoms are spherical, spin-restricted Hartree–Fock ones.", "energies": "Single points on those structures in def2-TZVPD, with no counterpoise correction. ωB97M-V is the main method, and each molecule has the spin that is lowest in it. Open shells are unrestricted, and so is a singlet saddle, pair's complex or molecule with a partly filled d shell, where ωB97X-D3(BJ) finds that lower. Those states were tested for stability only in that functional, from which the others start. The d⁰ molecules of Cr, Ru and Os were tested too, unless a doubt says otherwise, but are taken as open shells only where all four functionals prefer that by 8 kJ/mol or more, since exact exchange favours it. Other singlet molecules are restricted and untested. r²SCAN has no exact exchange, and usually puts barriers too low. Spin–orbit coupling is left out, but for the levels of free O, OH and halogen atoms, which are from separate first-order PBE0 runs in our DFT code.", "CCSD(T)": "On restricted Hartree–Fock orbitals with a frozen core, in def2-TZVPP, plus MP2's change on going to def2-QZVPP. It isn't extrapolated to a complete basis. Transition metals' outer s and p shells, and the d shells of Ga to Br and In to I, are correlated in these valence bases with no counterpoise correction, which overbinds their saddles and complexes (by up to 26 kJ/mol, or 39%, in a few tests in MP2).", "thermal_terms": "Ideal gases at 1 bar, of rigid rotors with unscaled harmonic vibrations, each in one conformer. The entropy of modes under about 100 cm⁻¹ is damped by Grimme's formula. All the methods share these terms.", "rates": "Transition-state theory from the free reactants over each saddle, with Eckart's tunnelling. That is in series with their meeting, as hard spheres 5 Å across, and with the products' parting, by detailed balance with such a meeting (or for a single product, with its falling apart at kT/h). They're forward rates, in the limit of high pressure, with any complex in a steady state. An error of 10 kJ/mol changes one eightfold at 300 °C. The shared entropies' error can be tenfold too, and isn't in the spread."}, "known_errors": ["Against measurements on small molecules, ωB97M-V missed three of our five marks. Its reaction enthalpies are off by 7 kJ/mol on average (8%) in 27 cases with no transition metal, which passed, and by 20 (24%) in 14 with one, which missed. Its 16 rates of abstraction are off threefold on average, which passed. Its 12 other rates are off twentyfold, and their changes between like cases by 106%, which missed. The worst are its only two of transition metals: Ti(NMe2)4 with NH3 is ten million times too slow, for no known reason, and Fe(CO)4 with H2, which changes spin, 20,000 times too fast. Its 20 activation energies are off by 7 kJ/mol (42%), which missed. In that order CCSD(T), which lacks that Ti case, is off by 6%, 16%, elevenfold, eightfold and 21%. Four more cases have no calculated rate. Nearly all the rates are of silanes and germanes, and none is of Mo, W, Ru, Rh or Ir, nor of an exchange between centres, a silylation, an addition to an oxo or a transfer of O.", "In 47 random cases with a rate, most of them small, a separate search from other random starts gave one over ten times higher in 1 (2%), by 300,000 times, and over ten times lower in 2.", "DFT refines only the potential's lowest saddle for a stage, unless that fails. "], "molecules": {"BCl3": {"spin": "singlet", "reacting_bonds": ["B–Cl 1.74 Å, order 1.33"], "charges_e": ["B +0.16"], "dipole_D": 0.0, "symmetry_number": 6}, "SiH2I2": {"spin": "singlet", "reacting_bonds": ["Si–I 2.41 Å, order 1.18"], "charges_e": ["Si +0.24"], "dipole_D": 0.84, "symmetry_number": 2}, "BCl2I": {"spin": "singlet", "reacting_bonds": ["B–I 2.11 Å, order 1.32"], "charges_e": ["B +0.11"], "dipole_D": 0.08, "symmetry_number": 2}, "SiH2ClI": {"spin": "singlet", "reacting_bonds": ["Si–Cl 2.04 Å, order 1.18"], "charges_e": ["Si +0.30"], "dipole_D": 1.06, "symmetry_number": 1}}, "reaction_enthalpy_at_298_K_kJ_mol": {"ωB97M-V": 14.8, "PW6B95-D3(BJ)": 15.7, "PBE0-D3(BJ)": 16.6, "r²SCAN-D4": 14.4, "CCSD(T)": 12.1, "range": "4.5 kJ/mol, 31% of their mean size", "signs": "agree"}, "of_which_zero_point_kJ_mol": -0.2, "reaction_entropy_at_298_K_J_mol_K": 16.7, "ωB97M-V_reaction_free_energy_at_1_bar_kJ_mol": {"100 °C": 8.4, "200 °C": 6.6, "300 °C": 4.7, "400 °C": 2.8}, "paths": [{"whole_spin": "singlet", "tries": 192, "path": "The lowest found. A lower one may exist.", "stages": [{"saddle_between": "the reactants' complex and the products' complex, by descents in DFT", "imaginary_mode_cm-1": "126i", "enthalpy_over_the_free_reactants_at_298_K_kJ_mol": {"ωB97M-V": 122.8, "PW6B95-D3(BJ)": 114.8, "PBE0-D3(BJ)": 108.1, "r²SCAN-D4": 118.0, "CCSD(T)": 121.7, "range": "14.7 kJ/mol, 13% of their mean size", "signs": "agree"}, "of_which_zero_point_kJ_mol": 1.8, "entropy_at_298_K_J_mol_K": -171.1, "parting": ["B–Cl 1.97 Å, order 0.79", "Si–I 2.75 Å, order 0.64"], "forming": ["B–I 2.26 Å, order 0.90", "Si–Cl 2.31 Å, order 0.68"], "charge_on_the_first_reactants_atoms_e": -0.14, "structure_Å": "Cl 0.00 0.00 0.00; B 1.21 -0.89 -0.95; Cl 0.60 -2.06 -2.16; Cl 2.40 0.39 -1.85; I 6.34 -1.11 -0.27; Si 4.38 -0.79 -1.69; H 4.08 -1.96 -2.53; H 4.92 0.32 -2.49; I 2.83 -1.81 0.34"}]}], "rates": {"°C": [100, 200, 300, 400], "log10_rate_constant_cm3_per_molecule_and_s": {"ωB97M-V": [-32.6, -28.8, -26.3, -24.5], "PW6B95-D3(BJ)": [-31.5, -27.9, -25.6, -23.9], "PBE0-D3(BJ)": [-30.5, -27.2, -25.0, -23.4], "r²SCAN-D4": [-31.9, -28.3, -25.9, -24.2], "CCSD(T)": [-32.4, -28.7, -26.2, -24.4], "range": [2.1, 1.6, 1.3, 1.1]}, "ωB97M-V_log10_chance_per_collision": [-23.0, -19.2, -16.8, -15.0], "ωB97M-V_limited_at_300_°C_by": "a saddle", "ωB97M-V_tunnelling_factor_at_the_highest_saddle": [1.0, 1.0, 1.0, 1.0]}, "run_times": ["search over shapes, conformers and spins, with the learned potential OrbMol-v2, 4 runs (4 to 5 atoms): 11 to 13 s each on 4 vCPUs (AMD EPYC).", "ωB97X-D3(BJ) relaxations and vibrations, and single points in four functionals, in PySCF, 3 runs (4 to 5 atoms): 66 to 118 s each on 4 vCPUs (AMD EPYC).", "ωB97X-D3(BJ) relaxations and vibrations, and single points in four functionals, in PySCF (4 atoms): 74 s on 8 vCPUs (AMD EPYC).", "search for a reaction's path, with the learned potential OrbMol-v2, 2 runs (9 atoms): 259 to 441 s each on 16 vCPUs (AMD EPYC).", "ωB97X-D3(BJ) saddle search and vibrations, and single points in four functionals, in PySCF (9 atoms): 2,555 s on 8 vCPUs (AMD EPYC).", "CCSD(T) in a triple-zeta basis, and MP2 in that and a quadruple-zeta one, in PySCF (9 atoms): 1,657 s on 16 vCPUs (AMD EPYC).", "CCSD(T) in a triple-zeta basis, and MP2 in that and a quadruple-zeta one, in PySCF, 2 runs (4 to 5 atoms): 63 to 82 s each on 4 vCPUs (AMD EPYC).", "CCSD(T) in a triple-zeta basis, and MP2 in that and a quadruple-zeta one, in PySCF, 2 runs (4 to 5 atoms): 91 to 122 s each on 8 vCPUs (AMD EPYC)."]}